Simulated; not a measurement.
{"formula": "TlBaTaSe4", "space_group": "P2_1/m", "property": "orbital make-up of the electronic states", "method": {"name": "r²SCAN+rVV10, with Löwdin's projections of the states", "program": "our DFT code", "known_error": "In our tests on 61 crystals, our DFT code and VASP agreed within 0.05 eV on a centre and 1 point on a share nine times in ten, but another choice of orbitals often changes a share by 10 to 60% of itself, and typically moves a centre by 0.1 eV, or by 0.3 for an early metal's d and 0.7 for a metal's p."}, "notes": ["Our DFT code projects the states on free atoms' orbitals, made orthogonal by Löwdin's method, and our own script averages over energy, so counts and shares are approximate.", "A shell's centre is the mean energy of the middle 80% of its filled states, over all its element's atoms, and its marks are the means around their 10% and 90% points. Its count includes its share of the bonds, so a formally empty shell has one too.", "Energies are from the valence-band top, and states are counted down to −17 eV. A shell may have gaps between its marks, so its centre is a mean and needn't be a level. Weight in a distant band can pull a mark far out, and the centre too.", "The shares of the highest filled and the lowest empty state are means over any states that are degenerate with them. Those within 0.3 eV can differ, since a flatter band nearby can outweigh that state.", "The rest of the states lies in shells that aren't named, such as most elements' outer s, or in no orbital, as between the atoms. Most metals' empty p shells aren't projected on, so their neighbours' counts and shares take in part of that weight.", "The empty d shell of Ba is projected on for the shares, and not for the counts.", "The d shell of Ba is wide enough to take in part of the neighbours' states, so its weight in the filled states can be too high.", "These states are calculated without spin–orbit coupling, which would split Ba 5p, Se 4p, Ta 5d and Tl 6p.", "The remaining notes are on the crystal's structure and ground state.", "The gap in r²SCAN+rVV10 is typically 20 to 30% too narrow, by our tests."], "structure": {"cell": {"a": 7.328, "b": 7.162, "c": 9.066, "beta": 107.91}, "sites": [["Tl", "2e", 0.2223, 0.25, 0.4311], ["Ba", "2e", 0.2703, 0.25, 0.9529], ["Ta", "2e", 0.6996, 0.25, 0.7911], ["Se", "2e", 0.8733, 0.25, 0.0628], ["Se", "2e", 0.9071, 0.25, 0.6338], ["Se", "4f", 0.4863, 0.511, 0.734]], "relaxed_in": "r²SCAN+rVV10", "starting_structure": "a guess, made by putting other elements into another crystal's structure, and relaxing or resizing it with learned potentials"}, "values": {"filled_shells": {"Tl 6s": {"electrons_per_atom": 2.0, "centre_eV": -3.99, "lower_mark_eV": -4.9, "upper_mark_eV": -0.9}, "Tl 6p": {"electrons_per_atom": 0.9, "centre_eV": null, "lower_mark_eV": null, "upper_mark_eV": -1.1}, "Ba 5p": {"electrons_per_atom": 6.0, "centre_eV": -12.34, "lower_mark_eV": -12.9, "upper_mark_eV": -11.5}, "Ta 5d": {"electrons_per_atom": 3.7, "centre_eV": null, "lower_mark_eV": null, "upper_mark_eV": -1.3}, "Se 4p": {"electrons_per_atom": 4.7, "centre_eV": -1.63, "lower_mark_eV": -3.2, "upper_mark_eV": -0.4}}, "shares_within_0.3_eV_of_the_valence_band_top_percent": {"Se 4p": 92, "Ba 5d": 3, "Ta 5d": 2, "Tl 6p": 1, "the rest": 2}, "shares_within_0.3_eV_of_the_conduction_band_bottom_percent": {"Ta 5d": 52, "Se 4p": 18, "Tl 6p": 12, "Ba 5d": 11, "the rest": 8}, "shares_of_the_highest_filled_state_percent": {"Se 4p": 95, "Ba 5d": 1, "Ta 5d": 1, "the rest": 2}, "shares_of_the_lowest_empty_state_percent": {"Ta 5d": 60, "Se 4p": 15, "Ba 5d": 11, "Tl 6p": 8, "the rest": 6}}, "ground_state": {"method": "r²SCAN+rVV10", "program": "our DFT code", "energy_above_hull_meV_per_atom": 13, "magnetic_order": "none"}, "notes_on_the_results": {"notes": ["Part of Tl 6p lies far down, among the s bands, which pull its lower mark down to −12.1 eV, and can pull its centre too, which comes out at −3.81 eV, so neither is given as a value.", "Part of Ta 5d lies far down, among the s bands, which pull its lower mark down to −7.6 eV, and can pull its centre too, which comes out at −2.27 eV, so neither is given as a value.", "The highest energy at which Ba 5p holds most of the states is −12.19 eV, with no empty range between that and the next filled states."]}, "run_times": {"this_property": ["Our DFT code, r²SCAN+rVV10 single point with density of states, 2 runs (14 atoms, 48 k-points, 448-point k-mesh for the density of states): 33 to 90 s each on 16 vCPUs.", "Of these, the runs added for the analysis of the shells (methods run: r²SCAN+rVV10) used 8.8 vCPU-minutes.", "Of these, the runs added for the analysis of the band edges (methods run: r²SCAN+rVV10) used 24 vCPU-minutes.", "A calculation may also rest on runs that weren't added for it."]}}